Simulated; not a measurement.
{"series": "Single impacts of Ar at 15 eV on Si₀.₅Ge₀.₅(100), along the normal, aimed at a point 0.1 Å from the highest atom of the first element in the host's formula", "what_changes": "the surface's ending or coverage, and with it the atoms at the aim", "about": "These values are gathered from the members' own records, and the series may have further members that aren't given here. A pair of members is compared in the methods that have both. The methods disagree on it if two put it in opposite orders, each by more than any stated margin, and it's otherwise too close to tell if one is within that margin. Signs are counted likewise. A percentage is null where the mean size is within the margin. Agreement between methods doesn't show that they're right.", "quantities": [{"quantity": "the share of its energy that the projectile takes away, in %", "methods_and_checks": ["Each value is from one trajectory of a neutral atom into a slab at rest, by Born–Oppenheimer dynamics in VASP in the functional that is named. It hasn't been checked against measurements. The periodic cells are small, which can change what leaves and the damage. Such cells were tested against much larger ones with Ar, on a learned potential. Where either cell lost an atom off its top, both lost as many in about 70%. The counts of broken bonds differed by 28% of their mean. Bonds are judged by distance."], "members": [{"member": "Si₀.₅Ge₀.₅(100)-(2×1), with one Cl on each dimer atom", "note": "In r²SCAN: The Ar is reflected, and keeps 0.22 eV (1.4% of its energy). Nothing else leaves within 503 fs. Once relaxed, atoms of the slab that have moved by over 1 Å: 1 Ge and 4 Cl (the deepest began level with the host's top). The furthest move is 3.82 Å. Bonds between its remaining atoms that are broken: 2 Ge–Si, 1 Ge–Cl and 1 Si–Cl. New ones: 2 Si–Cl and 1 Ge–Cl (2.07 to 2.66 Å). Its own record lists a doubt.", "r²SCAN": 1.4}, {"member": "bare Si₀.₅Ge₀.₅(100), with buckled dimers (p(2×2))", "note": "In r²SCAN: The Ar is reflected, and keeps 1.98 eV (13.2% of its energy). Nothing else leaves within 508 fs. Once relaxed, atoms of the slab that have moved by over 1 Å: 1 Ge and 1 Si (the deepest began 1.7 Å beneath the host's top). The furthest move is 2.03 Å. Bonds between its remaining atoms that are broken: 2 Ge–Si and 1 Ge–Ge. New ones: 2 Ge–Si, 1 Si–Si and 1 Ge–Ge (2.39 to 2.81 Å). Its own record lists a doubt.", "r²SCAN": 13.2}]}, {"quantity": "the projectile's greatest depth beneath the top layer of Si and Ge atoms, in Å", "methods_and_checks": ["Each value is from one trajectory of a neutral atom into a slab at rest, by Born–Oppenheimer dynamics in VASP in the functional that is named. It hasn't been checked against measurements. That layer's height is the one above which the slab at rest has about one such atom per 30 Å²."], "members": [{"member": "Si₀.₅Ge₀.₅(100)-(2×1), with one Cl on each dimer atom", "note": "Its highest Si, which is bonded to 3 Ge and 1 Cl, lies 0.0 Å above that layer, and its highest atom of any kind 2.1 Å. Its own record lists a doubt.", "r²SCAN": -2.84}, {"member": "bare Si₀.₅Ge₀.₅(100), with buckled dimers (p(2×2))", "note": "Its highest Ge, which is bonded to 2 Ge and 1 Si, lies 0.9 Å above that layer, and its highest atom of any kind 0.9 Å. Its own record lists a doubt."}]}, {"quantity": "the greatest kinetic energy of any of the slab's atoms, in eV", "methods_and_checks": ["Each value is from one trajectory of a neutral atom into a slab at rest, by Born–Oppenheimer dynamics in VASP in the functional that is named. It hasn't been checked against measurements."], "members": [{"member": "Si₀.₅Ge₀.₅(100)-(2×1), with one Cl on each dimer atom", "note": "Its own record lists a doubt.", "r²SCAN": 8.57}, {"member": "bare Si₀.₅Ge₀.₅(100), with buckled dimers (p(2×2))", "note": "Its own record lists a doubt.", "r²SCAN": 8.85}]}, {"quantity": "the potential energy at the step with the greatest force on the projectile, in eV", "methods_and_checks": ["Single points in VASP on structures from one r²SCAN trajectory for each member, counted from the slab at rest and the projectile far away. All the methods share those structures, and what an impact leaves is partly chance, so their agreement doesn't make a jump between members a trend. No such energy has been checked against a measurement."], "members": [{"member": "Si₀.₅Ge₀.₅(100)-(2×1), with one Cl on each dimer atom", "note": "Its own record lists a doubt.", "r²SCAN": 7.25, "r²SCAN+rVV10": 7.14, "PBEsol": 6.7, "RPBE": 7.4}, {"member": "bare Si₀.₅Ge₀.₅(100), with buckled dimers (p(2×2))", "note": "Its own record lists a doubt.", "r²SCAN": 8.0, "r²SCAN+rVV10": 7.86, "PBEsol": 7.57, "RPBE": 8.52}], "agreement": {"margin": 0.2, "all methods": {"on_each_member's_sign": {"agree": 2, "disagree": 0}, "on_each_pair's_order": {"agree": 1, "disagree": 0}}, "r²SCAN+rVV10 against r²SCAN": {"on_each_member's_sign": {"agree": 2, "disagree": 0}, "on_each_pair's_order": {"agree": 1, "disagree": 0}, "mean_difference": -0.125, "mean_absolute_difference_as_percent_of_the_mean_size": 1.6, "mean_absolute_difference_in_changes_between_members_as_percent_of_their_mean_size": 4.0}, "PBEsol against r²SCAN": {"on_each_member's_sign": {"agree": 2, "disagree": 0}, "on_each_pair's_order": {"agree": 1, "disagree": 0}, "mean_difference": -0.49, "mean_absolute_difference_as_percent_of_the_mean_size": 6.4, "mean_absolute_difference_in_changes_between_members_as_percent_of_their_mean_size": 16.0}, "RPBE against r²SCAN": {"on_each_member's_sign": {"agree": 2, "disagree": 0}, "on_each_pair's_order": {"agree": 1, "disagree": 0}, "mean_difference": 0.335, "mean_absolute_difference_as_percent_of_the_mean_size": 4.4, "mean_absolute_difference_in_changes_between_members_as_percent_of_their_mean_size": 49.3}}}, {"quantity": "the lasting energy of the relaxed slab and of all that left it, in eV", "methods_and_checks": ["Single points in VASP on structures from one r²SCAN trajectory for each member, counted from the slab at rest and the projectile far away. All the methods share those structures, and what an impact leaves is partly chance, so their agreement doesn't make a jump between members a trend. No such energy has been checked against a measurement. The periodic cells are small, which can change what leaves and the damage. Such cells were tested against much larger ones with Ar, on a learned potential. Where either cell lost an atom off its top, both lost as many in about 70%. The counts of broken bonds differed by 28% of their mean. Bonds are judged by distance."], "members": [{"member": "Si₀.₅Ge₀.₅(100)-(2×1), with one Cl on each dimer atom", "note": "One k-point couples the damage to its periodic images, so each method's value includes +0.19 eV, by which a shifted 2×2 mesh changes r²SCAN's on the same structures. Its own record lists a doubt.", "r²SCAN": 3.29, "r²SCAN+rVV10": 3.16, "PBEsol": 2.8, "RPBE": 3.44}, {"member": "bare Si₀.₅Ge₀.₅(100), with buckled dimers (p(2×2))", "note": "One k-point couples the damage to its periodic images, so each method's value includes +0.55 eV, by which a shifted 2×2 mesh changes r²SCAN's on the same structures. Its own record lists a doubt.", "r²SCAN": 2.09, "r²SCAN+rVV10": 2.02, "PBEsol": 1.63, "RPBE": 2.16}], "agreement": {"margin": 0.3, "all methods": {"on_each_member's_sign": {"agree": 2, "disagree": 0}, "on_each_pair's_order": {"agree": 1, "disagree": 0}}, "r²SCAN+rVV10 against r²SCAN": {"on_each_member's_sign": {"agree": 2, "disagree": 0}, "on_each_pair's_order": {"agree": 1, "disagree": 0}, "mean_difference": -0.1, "mean_absolute_difference_as_percent_of_the_mean_size": 3.7, "mean_absolute_difference_in_changes_between_members_as_percent_of_their_mean_size": 5.0}, "PBEsol against r²SCAN": {"on_each_member's_sign": {"agree": 2, "disagree": 0}, "on_each_pair's_order": {"agree": 1, "disagree": 0}, "mean_difference": -0.475, "mean_absolute_difference_as_percent_of_the_mean_size": 17.7, "mean_absolute_difference_in_changes_between_members_as_percent_of_their_mean_size": 2.5}, "RPBE against r²SCAN": {"on_each_member's_sign": {"agree": 2, "disagree": 0}, "on_each_pair's_order": {"agree": 1, "disagree": 0}, "mean_difference": 0.11, "mean_absolute_difference_as_percent_of_the_mean_size": 4.1, "mean_absolute_difference_in_changes_between_members_as_percent_of_their_mean_size": 6.7}}}]}